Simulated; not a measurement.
{"material": "Cmcm NaAlF₄(010) on Cmc2₁ Ca₃Ti₂O₇(100)", "family": "junctions of semiconductors and insulators", "design": {"substrate": "Ca3Ti2O7", "film": "NaAlF4", "fit": 1}, "method": "One abrupt interface between two stoichiometric slabs in vacuum, at 0 K, with the film strained to the substrate. Indices are on the axes of each space group's standard setting. Each crystal was relaxed beforehand in r²SCAN+rVV10 in VASP. The learned potential PET-MAD ranked its faces and endings, and with D3 chose the arrangement, and but for magnetic metals and some other magnets set the film's thinning and inner displacements and each slab's far face, which DFT holds as they are. r²SCAN+rVV10 in our DFT code (PAW, 480 eV, dipole correction) relaxed up to 6 Å on each side of the interface, and the same atoms of each slab alone, for up to three pairs of endings. The values are those of the pair with the highest work of separation less the cost of its two cuts, which is the potential's less what the bare slabs gain in DFT. Band edges are those of the unstrained bulk crystals in HSE06, plus any spin–orbit shift from r²SCAN in VASP, lined up by the atoms' potentials in each slab's middle, and followed to the interface along any field there.", "check_against_measurements": {"summary": "The valence offsets were compared with published measurements on 103 pairs, whatever face was measured, and the conduction offsets on 40, many of them derived from measured gaps. They were 0.91 and 0.93 eV off (root mean square). Half of the valence offsets were within 0.38 eV, but 19 missed by over 1 eV, and the worst by 3.9 eV. Sorted afterwards, those with a face that is said to be made neutral by a partly filled plane, or with a warning of a field, did no better than predicting no change, and those with a gap of over 6 eV were about 1.2 eV off. The work and the dipole are unchecked. About a fifth of the library was added after this comparison: most of its magnets, ordered alloys and semimetals, every crystal of over 24 atoms, and those with Pr, Nd or a noble gas.", "properties": {"valence offset": {"bar": "missed, with a mean error in a change of 0.92 eV, against a bar of 0.35 and 1.76 for predicting no change", "least_change_taken_as_resolved": "0.95 eV"}, "conduction offset": {"bar": "missed, with a mean error in a change of 0.70 eV, against a bar of 0.35 and 1.42 for predicting no change", "least_change_taken_as_resolved": "0.95 eV"}}}, "known_limit": "Our DFT code often warns that a k-mesh, which is shifted off Γ, lacks the crystal's symmetry. For 107 bulk crystals with that warning, the HSE06 gaps were within 0.1 eV of VASP's. Its effect on the slabs is untested.", "warnings": ["Nothing tests how far the two crystals would react in time, or whether this interface could be grown. Other faces, endings or oxygen contents can give very different values."], "substrate": {"formula": "Ca3Ti2O7", "space_group": "Cmc2_1", "lattice_lengths_A": [19.41, 5.4, 5.436], "face": "(100)", "cells_in_the_ending": 1, "outer_planes_before_relaxing": "Ca₂O₂, Ti₂O₂ at 1.8 Å, O₂ at 2.2 Å", "on_the_relaxed_bare_face": "each element's outermost atom lies at a depth of 0.0 Å for O, 0.2 Å for Ca and 1.9 Å for Ti", "hse06_gap_eV": 4.03, "r2scan_rvv10_gap_without_spin_orbit_coupling_eV": 2.87, "spin_orbit_coupling_included": false, "bare_ionisation_energy_eV": 5.39, "bare_electron_affinity_eV": 1.35}, "film": {"formula": "NaAlF4", "space_group": "Cmcm", "lattice_lengths_A": [3.606, 14.765, 5.215], "face": "(010)", "cells_in_the_ending": 1, "outer_planes_before_relaxing": "Na, F₂ at 0.4 Å, AlF at 1.6 Å, F₂ at 2.9 Å", "on_the_relaxed_bare_face": "each element's outermost atom lies at a depth of 0.0 Å for F, 0.0 Å for Na and 1.2 Å for Al", "note": "The lattice lengths are the unstrained crystal's, and the bare levels the strained film's.", "hse06_gap_eV": 9.29, "r2scan_rvv10_gap_without_spin_orbit_coupling_eV": 7.71, "spin_orbit_coupling_included": false, "bare_ionisation_energy_eV": 9.77, "bare_electron_affinity_eV": 0.48}, "fit": "3 cells of NaAlF₄(010) on 2 of Ca₃Ti₂O₇(100), with [001] along [010], in 58.7 Å² and 204 atoms; the film is strained by +3.5% and +0.5% in the plane and −1.2% along its normal", "values": {"valence_offset_eV": -4.56, "conduction_offset_eV": 0.7, "work_of_separation_J_per_m2": 0.6, "shortest_distance_across_A": 2.31, "interface_dipole_eV": -0.18, "alignment": "straddling (type I), with the lower conduction edge in Ca₃Ti₂O₇ and the higher valence edge in Ca₃Ti₂O₇"}, "standard_errors": {}, "definitions": {"valence_offset_eV": "The film's valence edge less the substrate's.", "conduction_offset_eV": "The film's conduction edge less the substrate's.", "work_of_separation_J_per_m2": "The energy to part the interface into two relaxed slabs, with the film still strained.", "shortest_distance_across_A": "The shortest distance between an atom of the substrate and one of the film.", "interface_dipole_eV": "How far joining raises the film's levels against the substrate's, from where a common vacuum level puts them."}, "search": ["the learned potential PET-MAD, with D3's dispersion, relaxed 32 placings, and has a work of separation of 0.72 J/m² for this one", "Ca₃Ti₂O₇ ends, before relaxing and in one cell of its face, in Ca₂O₂, Ti₂O₂ at 1.8 Å, O₂ at 2.2 Å", "NaAlF₄ ends, before relaxing and in one cell of its face, in Na, F₂ at 0.4 Å, AlF at 1.6 Å, F₂ at 2.9 Å"], "other_endings": [], "bonding": "shortest distance across 2.31 Å (Na–O, the film's atom first); contacts within 1.17 times their covalent radii and 0.7 Å of both atoms' shortest: Na–O 5.1 per nm² at 2.31–2.41 Å, F–Ca 5.1 per nm² at 2.41–2.60 Å, Na–Ca 3.4 per nm² at 3.00–3.02 Å", "structure": {"cell_A": [[5.4, 0.0, 0.0], [0.0, 10.871, 0.0], [0.0, 0.0, 53.76]], "symbols": "O O Ca Ca O O Ti Ti O O Ca Ca O O O O Ti Ti O O Ca Ca O O O O Ca Ca O O Ti Ti O O Ca Ca O O O O Ti Ti O O Ca Ca O O O O Ca Ca O O Ti Ti O O Ca Ca O O O O Ti Ti O O Ca Ca O O O O Ca Ca O O Ti Ti O O Ca Ca O O O O Ti Ti O O Ca Ca O O Na F F Al F F F F Al F F Na Na F F Al F F F F Al F F Na Na F F Al F F F F Al F F Na Na F F Al F F F F Al F F Na Na F F Al F F F F Al F F Na Na F F Al F F F F Al F F Na Na F F Al F F F F Al F F Na Na F F Al F F F F Al F F Na Na F F Al F F F F Al F F Na", "substrate_atoms": 96, "positions_from_the_learned_potential_A": [[1.7, 2.78, 7.31], [3.7, 0.07, 7.31], [1.46, 0.46, 7.52], [3.95, 3.18, 7.52], [0.25, 4.52, 8.93], [5.15, 1.8, 8.93], [1.35, 2.98, 9.16], [4.05, 0.26, 9.16], [2.46, 1.29, 9.47], [2.95, 4.01, 9.47], [4.04, 2.73, 11.13], [1.36, 0.01, 11.13], [4.43, 0.29, 11.11], [0.97, 3.01, 11.11], [2.91, 4.06, 12.74], [2.49, 1.34, 12.74], [4.05, 0.23, 13.03], [1.35, 2.95, 13.03], [5.19, 1.77, 13.27], [0.21, 4.49, 13.27], [4.01, 3.12, 14.74], [1.39, 0.41, 14.74], [3.71, 0.1, 14.94], [1.69, 2.82, 14.94], [4.39, 2.82, 16.97], [1.01, 0.1, 16.97], [4.09, 0.41, 17.16], [1.31, 3.12, 17.16], [2.91, 4.49, 18.64], [2.49, 1.77, 18.64], [4.05, 2.95, 18.88], [1.35, 0.23, 18.88], [5.19, 1.34, 19.17], [0.21, 4.06, 19.17], [1.35, 2.73, 20.76], [4.05, 0.0, 20.77], [1.74, 0.25, 20.77], [3.65, 3.04, 20.76], [0.24, 4.02, 22.37], [5.17, 1.31, 22.33], [1.32, 0.29, 22.69], [4.08, 2.99, 22.72], [2.49, 1.77, 22.88], [2.93, 4.5, 23.02], [1.31, 3.06, 24.35], [4.07, 0.42, 24.35], [0.97, 0.27, 24.57], [4.45, 2.69, 24.5], [1.7, 8.22, 7.31], [3.7, 5.5, 7.31], [1.46, 5.89, 7.52], [3.95, 8.62, 7.52], [0.25, 9.96, 8.93], [5.15, 7.24, 8.93], [1.35, 8.41, 9.16], [4.05, 5.7, 9.16], [2.46, 6.73, 9.47], [2.95, 9.45, 9.47], [4.04, 8.17, 11.13], [1.36, 5.44, 11.13], [4.43, 5.73, 11.11], [0.97, 8.44, 11.11], [2.91, 9.5, 12.74], [2.49, 6.78, 12.74], [4.05, 5.66, 13.03], [1.35, 8.38, 13.03], [5.19, 7.2, 13.27], [0.21, 9.92, 13.27], [4.01, 8.56, 14.74], [1.39, 5.84, 14.74], [3.71, 5.54, 14.94], [1.69, 8.26, 14.94], [4.39, 8.26, 16.97], [1.01, 5.54, 16.97], [4.09, 5.84, 17.16], [1.31, 8.56, 17.16], [2.91, 9.92, 18.64], [2.49, 7.2, 18.64], [4.05, 8.38, 18.88], [1.35, 5.66, 18.88], [5.19, 6.78, 19.17], [0.21, 9.5, 19.17], [1.34, 8.16, 20.81], [4.06, 5.45, 20.79], [1.73, 5.76, 20.81], [3.67, 8.43, 20.82], [0.22, 9.48, 22.46], [5.14, 6.74, 22.46], [1.31, 5.67, 22.8], [4.08, 8.4, 22.77], [2.45, 7.21, 23.11], [2.89, 9.9, 23.01], [1.38, 8.76, 24.46], [4.04, 5.94, 24.44], [0.86, 5.35, 24.6], [4.51, 8.29, 24.63], [2.76, 4.76, 46.41], [4.16, 2.95, 46.45], [1.36, 2.95, 46.45], [0.06, 6.57, 45.26], [0.06, 4.76, 45.14], [1.41, 2.95, 43.97], [4.11, 2.95, 43.96], [2.76, 4.76, 42.8], [2.76, 2.95, 42.72], [4.02, 2.95, 41.46], [1.5, 2.95, 41.46], [0.06, 4.76, 41.13], [2.76, 2.95, 39.49], [4.2, 4.76, 39.17], [1.32, 4.76, 39.17], [0.06, 4.77, 37.91], [0.06, 2.95, 37.83], [1.41, 4.77, 36.67], [4.11, 4.77, 36.66], [2.76, 2.95, 35.5], [2.76, 4.76, 35.42], [4.02, 4.76, 34.16], [1.5, 4.76, 34.17], [0.06, 2.95, 33.84], [2.76, 4.76, 32.2], [4.2, 2.95, 31.87], [1.32, 2.95, 31.87], [0.07, 6.57, 30.63], [0.1, 4.76, 30.51], [1.25, 2.93, 29.23], [3.91, 2.93, 29.53], [2.54, 4.78, 28.2], [2.77, 2.95, 28.12], [3.98, 6.31, 26.83], [1.48, 6.89, 26.95], [0.33, 4.82, 26.9], [2.76, 8.39, 46.41], [4.16, 6.57, 46.45], [1.36, 6.57, 46.45], [0.06, 10.2, 45.26], [0.06, 8.39, 45.14], [1.41, 6.57, 43.97], [4.11, 6.58, 43.96], [2.76, 8.39, 42.8], [2.76, 6.57, 42.72], [4.02, 6.57, 41.46], [1.5, 6.58, 41.46], [0.06, 8.39, 41.13], [2.76, 6.58, 39.49], [4.2, 8.39, 39.17], [1.32, 8.39, 39.17], [0.06, 8.39, 37.91], [0.06, 6.58, 37.83], [1.41, 8.39, 36.67], [4.11, 8.39, 36.66], [2.76, 6.57, 35.5], [2.76, 8.39, 35.42], [4.02, 8.38, 34.16], [1.5, 8.39, 34.17], [0.06, 6.57, 33.84], [2.76, 8.39, 32.2], [4.2, 6.58, 31.87], [1.32, 6.58, 31.87], [0.07, 10.2, 30.63], [5.37, 8.39, 30.5], [1.47, 6.69, 29.41], [4.15, 6.47, 29.32], [3.13, 8.38, 28.18], [2.76, 6.58, 28.12], [3.96, 10.45, 26.77], [1.47, 9.84, 26.95], [5.09, 8.36, 26.92], [2.76, 1.14, 46.41], [4.16, 10.2, 46.45], [1.36, 10.2, 46.45], [0.06, 2.95, 45.26], [0.06, 1.14, 45.14], [1.41, 10.2, 43.97], [4.11, 10.2, 43.96], [2.76, 1.14, 42.8], [2.76, 10.2, 42.72], [4.02, 10.2, 41.46], [1.5, 10.2, 41.46], [0.06, 1.14, 41.13], [2.76, 10.2, 39.49], [4.2, 1.14, 39.17], [1.32, 1.14, 39.17], [0.06, 1.14, 37.91], [0.06, 10.2, 37.83], [1.41, 1.14, 36.67], [4.11, 1.14, 36.66], [2.76, 10.2, 35.5], [2.76, 1.14, 35.42], [4.02, 1.14, 34.16], [1.5, 1.14, 34.17], [0.06, 10.2, 33.84], [2.76, 1.14, 32.2], [4.2, 10.2, 31.87], [1.32, 10.2, 31.87], [0.04, 2.95, 30.63], [0.1, 1.14, 30.52], [1.48, 10.1, 29.4], [4.18, 10.31, 29.29], [2.56, 1.12, 28.15], [2.78, 10.19, 28.09], [4.23, 3.0, 27.18], [1.67, 2.95, 26.7], [0.33, 1.09, 26.84]], "relaxed_positions_A": [[1.7, 2.78, 7.31], [3.7, 0.07, 7.31], [1.46, 0.46, 7.52], [3.95, 3.18, 7.52], [0.25, 4.52, 8.93], [5.15, 1.8, 8.93], [1.35, 2.98, 9.16], [4.05, 0.26, 9.16], [2.46, 1.29, 9.47], [2.95, 4.01, 9.47], [4.04, 2.73, 11.13], [1.36, 0.01, 11.13], [4.43, 0.29, 11.11], [0.97, 3.01, 11.11], [2.91, 4.06, 12.74], [2.49, 1.34, 12.74], [4.05, 0.23, 13.03], [1.35, 2.95, 13.03], [5.19, 1.77, 13.27], [0.21, 4.49, 13.27], [4.01, 3.12, 14.74], [1.39, 0.41, 14.74], [3.71, 0.1, 14.94], [1.69, 2.82, 14.94], [4.39, 2.82, 16.97], [1.01, 0.1, 16.97], [4.09, 0.41, 17.16], [1.31, 3.12, 17.16], [2.91, 4.49, 18.64], [2.49, 1.77, 18.64], [4.05, 2.95, 18.88], [1.35, 0.23, 18.88], [5.19, 1.34, 19.17], [0.21, 4.06, 19.17], [1.35, 2.73, 20.75], [4.06, -0.01, 20.76], [1.74, 0.26, 20.78], [3.66, 3.04, 20.77], [0.26, 4.01, 22.37], [5.17, 1.3, 22.33], [1.32, 0.29, 22.69], [4.08, 2.98, 22.73], [2.49, 1.78, 22.88], [2.94, 4.51, 23.02], [1.32, 3.06, 24.35], [4.08, 0.41, 24.35], [0.98, 0.27, 24.58], [4.45, 2.68, 24.52], [1.7, 8.22, 7.31], [3.7, 5.5, 7.31], [1.46, 5.89, 7.52], [3.95, 8.62, 7.52], [0.25, 9.96, 8.93], [5.15, 7.24, 8.93], [1.35, 8.41, 9.16], [4.05, 5.7, 9.16], [2.46, 6.73, 9.47], [2.95, 9.45, 9.47], [4.04, 8.17, 11.13], [1.36, 5.44, 11.13], [4.43, 5.73, 11.11], [0.97, 8.44, 11.11], [2.91, 9.5, 12.74], [2.49, 6.78, 12.74], [4.05, 5.66, 13.03], [1.35, 8.38, 13.03], [5.19, 7.2, 13.27], [0.21, 9.92, 13.27], [4.01, 8.56, 14.74], [1.39, 5.84, 14.74], [3.71, 5.54, 14.94], [1.69, 8.26, 14.94], [4.39, 8.26, 16.97], [1.01, 5.54, 16.97], [4.09, 5.84, 17.16], [1.31, 8.56, 17.16], [2.91, 9.92, 18.64], [2.49, 7.2, 18.64], [4.05, 8.38, 18.88], [1.35, 5.66, 18.88], [5.19, 6.78, 19.17], [0.21, 9.5, 19.17], [1.33, 8.15, 20.81], [4.06, 5.44, 20.79], [1.73, 5.76, 20.83], [3.67, 8.43, 20.83], [0.23, 9.48, 22.46], [5.14, 6.74, 22.47], [1.32, 5.66, 22.8], [4.08, 8.4, 22.76], [2.45, 7.22, 23.12], [2.9, 9.91, 23.0], [1.37, 8.77, 24.45], [4.05, 5.96, 24.45], [0.87, 5.35, 24.61], [4.5, 8.3, 24.64], [2.76, 4.75, 46.45], [4.16, 2.94, 46.49], [1.36, 2.94, 46.49], [0.06, 6.56, 45.29], [0.06, 4.75, 45.18], [1.41, 2.94, 44.01], [4.11, 2.94, 44.0], [2.76, 4.75, 42.84], [2.76, 2.94, 42.75], [4.02, 2.94, 41.5], [1.5, 2.94, 41.5], [0.06, 4.75, 41.17], [2.76, 2.94, 39.53], [4.2, 4.75, 39.2], [1.32, 4.76, 39.21], [0.06, 4.76, 37.95], [0.06, 2.95, 37.87], [1.41, 4.76, 36.71], [4.11, 4.76, 36.7], [2.76, 2.94, 35.54], [2.76, 4.75, 35.46], [4.02, 4.75, 34.2], [1.5, 4.76, 34.2], [0.06, 2.94, 33.88], [2.76, 4.76, 32.23], [4.2, 2.94, 31.91], [1.32, 2.94, 31.91], [0.07, 6.57, 30.66], [0.1, 4.75, 30.56], [1.24, 2.93, 29.27], [3.9, 2.93, 29.58], [2.54, 4.77, 28.24], [2.77, 2.95, 28.15], [3.96, 6.31, 26.85], [1.45, 6.87, 27.02], [0.33, 4.81, 26.85], [2.76, 8.38, 46.45], [4.16, 6.57, 46.49], [1.36, 6.57, 46.49], [0.06, 10.19, 45.29], [0.06, 8.38, 45.18], [1.41, 6.56, 44.01], [4.11, 6.57, 44.0], [2.76, 8.38, 42.84], [2.76, 6.57, 42.75], [4.02, 6.56, 41.5], [1.5, 6.57, 41.5], [0.06, 8.38, 41.17], [2.76, 6.57, 39.53], [4.2, 8.38, 39.2], [1.32, 8.38, 39.21], [0.06, 8.38, 37.95], [0.06, 6.57, 37.87], [1.41, 8.38, 36.71], [4.11, 8.38, 36.7], [2.76, 6.57, 35.54], [2.76, 8.38, 35.46], [4.02, 8.38, 34.2], [1.5, 8.38, 34.2], [0.06, 6.57, 33.88], [2.76, 8.38, 32.23], [4.2, 6.57, 31.91], [1.32, 6.57, 31.91], [0.07, 10.19, 30.65], [5.37, 8.38, 30.55], [1.48, 6.69, 29.47], [4.17, 6.46, 29.35], [3.13, 8.38, 28.22], [2.76, 6.58, 28.15], [3.96, 10.44, 26.81], [1.46, 9.84, 26.99], [5.06, 8.36, 26.88], [2.76, 1.13, 46.45], [4.16, 10.19, 46.49], [1.36, 10.19, 46.49], [0.06, 2.94, 45.29], [0.06, 1.13, 45.18], [1.41, 10.19, 44.01], [4.11, 10.19, 44.0], [2.76, 1.13, 42.84], [2.76, 10.19, 42.75], [4.02, 10.19, 41.5], [1.5, 10.19, 41.5], [0.06, 1.13, 41.17], [2.76, 10.19, 39.53], [4.2, 1.13, 39.2], [1.32, 1.13, 39.21], [0.06, 1.13, 37.95], [0.06, 10.19, 37.87], [1.41, 1.13, 36.71], [4.11, 1.13, 36.7], [2.76, 10.19, 35.54], [2.76, 1.13, 35.46], [4.02, 1.13, 34.2], [1.5, 1.13, 34.2], [0.06, 10.19, 33.88], [2.76, 1.13, 32.23], [4.2, 10.19, 31.91], [1.32, 10.19, 31.91], [0.04, 2.94, 30.65], [0.1, 1.13, 30.57], [1.48, 10.09, 29.45], [4.17, 10.3, 29.34], [2.55, 1.12, 28.19], [2.77, 10.18, 28.12], [4.23, 2.99, 27.22], [1.68, 2.95, 26.73], [0.36, 1.08, 26.77]], "largest_force_eV_per_A": 0.079}, "run_times": ["structure search with the learned potential PET-MAD and D3 (204 atoms): 515 s on 16 vCPUs (Intel Xeon).", "r²SCAN+rVV10 potentials and edges of a bulk crystal in our DFT code, 2 runs (12 to 24 atoms): 8 to 9 s each on 16 vCPUs (AMD EPYC, Intel Xeon).", "HSE06 band edges of a bulk crystal in our DFT code (24 atoms): 19 s on 60 vCPUs (AMD EPYC).", "HSE06 band edges of a bulk crystal in our DFT code (12 atoms): 6 s on 16 vCPUs (AMD EPYC).", "r²SCAN+rVV10 relaxation of a slab in our DFT code, 3 runs (96 to 204 atoms): 50 to 708 s each on 16 vCPUs (AMD EPYC, Intel Xeon).", "r²SCAN+rVV10 single point of a slab in our DFT code, 3 runs (96 to 204 atoms): 46 to 330 s each on 16 vCPUs (Intel Xeon)."]}